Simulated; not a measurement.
{"property": "nucleation of a metal on a surface: a small cluster, flat against heaped", "metal": "Mn", "atoms": 4, "substrate": "TiN(111), with a full layer of O in the places of the next N", "series": ["Mn clusters on TiN(111), with a full layer of O in the places of the next N, by the number of atoms", "Clusters of 4 atoms on TiN(111), with a full layer of O in the places of the next N, by the metal", "Clusters of 4 Mn atoms, by the substrate"], "slab": "The slab was cut from the bulk crystal, with 7 atomic layers, of which 4 are Ti. The lowest 3 are held at the bulk's places. A held layer of O covers its back. Its cell has 108 atoms. The full, ordered layer is an idealised ending.", "method": "Plane-wave PAW DFT, with a dipole correction, a 3×3 k-mesh and 0.15 eV of Gaussian smearing, from which the energies are extrapolated to none. r²SCAN+rVV10 (cutoff 570 eV) chose the structures. RPBE (510 eV) and PBEsol (510 eV) relaxed those again wherever they give a value, with no wider search. All are on r²SCAN+rVV10's lattice. In the DFT code each final energy had a search for lower electronic states with collinear spins, which doesn't try every magnetic order. There is no spin–orbit, zero-point or thermal term, and no vibrations were calculated. The free atom is in each method's lowest state, which needn't be the real atom's.", "search": "The learned potentials PET-MAD-S v1.6.0 and PET-OMat-S v1.0.0 (with D3) and a third one relaxed 470 random, grown and altered starts, and any that split or came within 4.3 Å of its periodic image was dropped. r²SCAN+rVV10 at 450 eV on a 2×2 k-mesh shifted off Γ began to relax 21 of their low structures, and went on with 8, of which 3 had the full settings. A potential also chose some of the relaxations' steps, but every structure here ends on DFT's own forces (at most 0.06 eV/Å, or 0.08 in the other relaxed methods).", "definitions": "A cluster is heaped if an atom sits on top of others, or stands over 1.2 Å above one and clearly further from the slab, so an upright one counts. Any other is called flat, and can be tilted, puckered or even three-dimensional. Either may be a saddle. One under which a bond of the slab has parted counts apart, as reacted. Reactions, alloying and defects weren't searched for. But for their difference, the energies are of the lower of flat and heaped, and a positive binding is a gain.", "known_errors": "This method missed our own marks against measurements. In r²SCAN+rVV10, dimers' binding on metals had a median error of 47% (0.09 eV; always guessing the measured median gives 34%), too strong in 6 of 14, with the right sign in 10 of 11 changes over 0.1 eV. Lone atoms' binding, nearly all on metals, had a median error of 26% (0.53 eV; always guessing the measured median gives 15%), too strong in 21 of 26, with the right sign in 48 of 62 changes over 0.1 eV. Whether the flat cluster of six is the lower gave the observed wetting in 50 of 59 pairs, and wrongly said 'wets' in 9 and 'does not wet' in 0, while guessing that metals alone are wetted gets 50. No nitride, silica or passivated face was among these. A search of twice the effort from another seed, on 25 random pairs of this sort, ended over 0.1 eV lower for 8 of 129 structures and as much higher for 1 (by at most 1.2 eV, or 11% of that one's binding against free atoms). It found 6 forms that the first hadn't, and missed 3. With a denser mesh (and a metal one layer thicker) or a wider sheet, the binding per atom of 12 clusters of four against free atoms moved by at most 0.09 eV (2%). Heaped less flat moved by at most 0.11 eV (10% of its mean size), but for one case whose new search missed the lowest heap, by 2.0 eV.", "energies_eV": {"heaped less flat, for the whole cluster (positive if flat is lower)": {"r²SCAN+rVV10": 0.54, "RPBE": 0.0, "PBEsol": 0.34}, "binding per atom, against lone adatoms": {"r²SCAN+rVV10": -0.02, "RPBE": -0.13, "PBEsol": -0.19}, "binding of the last atom, against a lone adatom": {"r²SCAN+rVV10": -0.08, "RPBE": -0.2, "PBEsol": -0.22}, "binding per atom, against free atoms": {"r²SCAN+rVV10": 2.7, "RPBE": 1.95, "PBEsol": 2.83}, "binding against two clusters, of 2 and 2 atoms": {"r²SCAN+rVV10": 0.15, "RPBE": 0.2, "PBEsol": 0.29}}, "agreement_on_the_sign": {"heaped less flat, for the whole cluster (positive if flat is lower)": "too close to tell, as a value is within 0.05 eV of zero", "binding per atom, against lone adatoms": "too close to tell, as a value is within 0.04 eV of zero"}, "structures_in_r²SCAN+rVV10": {"surface_cell_ang": [[10.35, 0.0], [-5.17, 8.96]], "flat": {"shape": "planar", "raised_atoms": 0, "distances_between_neighbours_ang": [2.93, 2.95, 2.95, 2.95, 2.95], "each_atom's_nearest_in_the_slab_ang": ["O 2.09, O 2.09, O 2.22", "O 2.08, O 2.16, O 2.19", "O 2.08, O 2.16, O 2.19", "O 2.10, O 2.13, O 2.13"], "heights_over_the_clean_slab's_highest_atom_but_H_ang": [1.47, 1.5, 1.5, 1.47], "largest_move_of_a_slab_atom_but_H_ang": 0.23, "bader_charge_e": 3.62, "atoms'_Hirshfeld_moments_muB": [4.9, -4.6, -4.6, 4.9], "moment_of_the_cell_muB": 0.8, "work_function_eV": 3.93, "binding_within_the_cluster_lifted_off_and_frozen_eV": 3.17, "binding_of_that_frozen_cluster_to_the_slab_eV": 7.65, "distance_to_its_periodic_image_ang": 5.2, "atoms_from_its_middle_ang": ["Mn 2.56 0.00 -0.02", "Mn 0.00 -1.47 0.01", "Mn 0.00 1.47 0.01", "Mn -2.56 0.00 -0.01"], "nearest_slab_atoms_ang": ["O 0.77 2.87 -1.31", "O 0.77 -2.87 -1.31", "O 3.37 -1.41 -1.33", "O 3.37 1.41 -1.33", "O -4.21 0.00 -1.30", "O -1.70 1.46 -1.31", "O -1.70 -1.46 -1.31", "O 0.82 0.00 -1.39", "Ti 4.36 0.00 -2.46", "Ti -3.50 -1.54 -2.47", "Ti -3.50 1.54 -2.47", "Ti 1.71 -1.52 -2.55", "Ti 1.71 1.52 -2.55", "Ti -0.93 -3.04 -2.47", "Ti -0.93 3.04 -2.46", "Ti -0.89 0.00 -2.61"]}, "heaped": {"shape": "three-dimensional", "raised_atoms": 1, "distances_between_neighbours_ang": [2.68, 2.68, 2.68], "each_atom's_nearest_in_the_slab_ang": ["O 3.16", "O 2.06, O 2.06, O 2.33", "O 2.06, O 2.06, O 2.32", "O 2.06, O 2.06, O 2.32"], "heights_over_the_clean_slab's_highest_atom_but_H_ang": [3.35, 1.49, 1.49, 1.49], "largest_move_of_a_slab_atom_but_H_ang": 0.19, "bader_charge_e": 2.91, "atoms'_Hirshfeld_moments_muB": [4.0, -4.9, -4.9, -4.9], "moment_of_the_cell_muB": -11.4, "work_function_eV": 3.25, "binding_within_the_cluster_lifted_off_and_frozen_eV": 3.54, "binding_of_that_frozen_cluster_to_the_slab_eV": 6.74, "distance_to_its_periodic_image_ang": 7.6, "atoms_from_its_middle_ang": ["Mn 0.00 0.00 1.40", "Mn 1.93 0.00 -0.46", "Mn -0.97 -1.67 -0.47", "Mn -0.97 1.67 -0.47"], "nearest_slab_atoms_ang": ["O -0.05 -2.92 -1.82", "O 2.55 -1.42 -1.82", "O -2.50 -1.50 -1.82", "O -2.50 1.50 -1.82", "O -0.05 2.92 -1.82", "O 2.55 1.42 -1.82", "O 0.00 0.00 -1.76", "Ti -1.76 -3.05 -2.97", "Ti -1.76 3.05 -2.97", "Ti 3.52 0.00 -2.97", "Ti -1.74 0.00 -3.00", "Ti 0.87 -1.50 -3.00", "Ti 0.87 1.51 -3.00"]}}, "lone_adatom": {"binding_against_the_free_atom_eV": {"r²SCAN+rVV10": 2.72, "RPBE": 2.08, "PBEsol": 3.02}, "in_r²SCAN+rVV10": {"each_atom's_nearest_in_the_slab_ang": ["O 2.01, O 2.01, O 2.01"], "heights_over_the_clean_slab's_highest_atom_but_H_ang": [1.26], "largest_move_of_a_slab_atom_but_H_ang": 0.15, "bader_charge_e": 1.36, "atoms'_Hirshfeld_moments_muB": [4.6], "moment_of_the_cell_muB": 4.7, "work_function_eV": 4.13}}, "free_atom's_unpaired_electrons": {"r²SCAN+rVV10": 5.0, "RPBE": 5.0, "PBEsol": 5.0}, "clean_slab_in_r²SCAN+rVV10": {"work_function_eV": 5.64}, "other_runs": "Those of the lone adatom, the clean slab and the other references are in this pair's record of two atoms, and each smaller cluster's in its own.", "run_times": ["relaxations with a learned potential, and not DFT, 5 runs (112 atoms): 1 to 16 s each on one shared H100.", "search for a cluster's structures on the learned potential PET-MAD-S v1.6.0 (112 atoms): 1,102 s on 8 vCPUs (AMD EPYC).", "search for a cluster's structures on the learned potential PET-OMat-S v1.0.0 (112 atoms): 426 s on 8 vCPUs (Intel Xeon).", "r²SCAN+rVV10 points of a first look at a cluster, in the DFT code, 7 runs (112 atoms): 214 to 508 s each on 16 vCPUs (AMD EPYC, AMD EPYC 9755, Intel Xeon, Intel Xeon 6975P-C).", "r²SCAN+rVV10 points of a first look at a cluster (first steps chosen on PET-MAD-S v1.6.0, corrected to them), in the DFT code, 7 runs (112 atoms): 202 to 468 s each on 16 vCPUs (AMD EPYC, AMD EPYC 9755, Intel Xeon, Intel Xeon 6975P-C).", "r²SCAN+rVV10 points of a first look at a cluster (first steps chosen on PET-OMat-S v1.0.0, corrected to them), in the DFT code, 7 runs (112 atoms): 154 to 980 s each on 16 vCPUs (AMD EPYC, AMD EPYC 9755, Intel Xeon).", "r²SCAN+rVV10 points that relax a cluster (first steps chosen on PET-OMat-S v1.0.0, corrected to them), in the DFT code, 2 runs (112 atoms): 168 to 272 s each on 16 vCPUs (AMD EPYC).", "r²SCAN+rVV10 points that relax a cluster, in the DFT code (112 atoms): 198 s on 16 vCPUs (AMD EPYC).", "r²SCAN+rVV10 points that relax a cluster (first steps chosen on PET-MAD-S v1.6.0, corrected to them), in the DFT code (112 atoms): 463 s on 16 vCPUs (Intel Xeon).", "r²SCAN+rVV10 points that relax a cluster, with the search for lower states (first steps chosen on PET-OMat-S v1.0.0, corrected to them), in the DFT code, 2 runs (112 atoms): 721 to 813 s each on 32 vCPUs (AMD EPYC).", "r²SCAN+rVV10 points that relax a cluster, with the search for lower states, in the DFT code (112 atoms): 759 s on 32 vCPUs (AMD EPYC).", "RPBE points that relax a cluster, with the search for lower states (first steps chosen on PET-OMat-S v1.0.0, corrected to them), in the DFT code (112 atoms): 480 s on 32 vCPUs (AMD EPYC).", "PBEsol points that relax a cluster, with the search for lower states (first steps chosen on PET-OMat-S v1.0.0, corrected to them), in the DFT code (112 atoms): 534 s on 32 vCPUs (Intel Xeon).", "r²SCAN+rVV10 single points of a cluster lifted off its slab, with the search for lower states, in the DFT code, 2 runs (4 atoms): 249 to 814 s each on 8 vCPUs (Intel Xeon).", "RPBE points that relax a cluster, with the search for lower states, in the DFT code (112 atoms): 529 s on 32 vCPUs (Intel Xeon).", "PBEsol points that relax a cluster, with the search for lower states, in the DFT code (112 atoms): 628 s on 32 vCPUs (Intel Xeon)."]}